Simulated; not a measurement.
{"reaction": "TiCpCl3 + SiH3 → TiCpCl2 + SiH3Cl", "what": "Abstraction in the gas: SiH3 takes Cl from Ti.", "abbreviations": {"Cp": "cyclopentadienyl, C5H5"}, "about": "One reaction of two uncharged molecules in the gas. The first is a precursor for atomic layer or chemical vapour deposition, a fragment of one or the product of its earlier exchanges, and the other a co-reactant, etchant, by-product or radical that it may meet. Such reactions run where doses overlap, and are only analogues of those on a surface. The reaction was listed by rule, so the same pair may react faster in another way, and its molecules may never have been made. Each is taken as a monomer, though some, such as BH3 and many of Al's, dimerise. Formulas show which atoms are joined, and no multiple bonds.", "method": {"program": "PySCF 2.15.1, in Gaussian basis sets with density fitting. Elements beyond Kr have scalar-relativistic core potentials, and lighter ones no relativity.", "search": "The learned potential OrbMol-v2 searched each molecule's shapes, conformers and spins. It sought the path from random guesses with the bonds half made, and by drawing the free molecules together, and followed each saddle down on both sides. Isomers of one complex are taken to interconvert freely.", "structures": "The lowest few forms of each molecule and the lowest path's saddles were relaxed in ωB97X-D3(BJ), in def2-TZVP with def2-SVP on C and H. So were that path's intermediates, and the reactants' complex and the deepest one where the potential binds them by over 34 kJ/mol, in one whole spin. That functional also gave the harmonic vibrations (by finite differences), the dipoles, the Mayer bond orders and the Hirshfeld charges, whose free atoms are spherical, spin-restricted Hartree–Fock ones.", "energies": "Single points on those structures in def2-TZVPD, with no counterpoise correction. ωB97M-V is the main method, and each molecule has the spin that is lowest in it. Open shells are unrestricted, and so is a singlet saddle, pair's complex or molecule with a partly filled d shell, where ωB97X-D3(BJ) finds that lower. Those states were tested for stability only in that functional, from which the others start. The d⁰ molecules of Cr, Ru and Os were tested too, unless a doubt says otherwise, but are taken as open shells only where all four functionals prefer that by 8 kJ/mol or more, since exact exchange favours it. Other singlet molecules are restricted and untested. r²SCAN has no exact exchange, and usually puts barriers too low. Spin–orbit coupling is left out, but for the levels of free O, OH and halogen atoms, which are from separate first-order PBE0 runs in our DFT code.", "CCSD(T)": "On restricted Hartree–Fock orbitals with a frozen core, in def2-TZVPP, plus MP2's change on going to def2-QZVPP. It isn't extrapolated to a complete basis. Transition metals' outer s and p shells, and the d shells of Ga to Br and In to I, are correlated in these valence bases with no counterpoise correction, which overbinds their saddles and complexes (by up to 26 kJ/mol, or 39%, in a few tests in MP2).", "thermal_terms": "Ideal gases at 1 bar, of rigid rotors with unscaled harmonic vibrations, each in one conformer. The entropy of modes under about 100 cm⁻¹ is damped by Grimme's formula. All the methods share these terms.", "rates": "Transition-state theory from the free reactants over each saddle, with Eckart's tunnelling. That is in series with their meeting, as hard spheres 5 Å across, and with the products' parting, by detailed balance with such a meeting (or for a single product, with its falling apart at kT/h). They're forward rates, in the limit of high pressure, with any complex in a steady state. An error of 10 kJ/mol changes one eightfold at 300 °C. The shared entropies' error can be tenfold too, and isn't in the spread."}, "known_errors": ["Against measurements on small molecules, ωB97M-V missed three of our five marks. Its reaction enthalpies are off by 7 kJ/mol on average (8%) in 27 cases with no transition metal, which passed, and by 20 (24%) in 14 with one, which missed. Its 16 rates of abstraction are off threefold on average, which passed. Its 12 other rates are off twentyfold, and their changes between like cases by 106%, which missed. The worst are its only two of transition metals: Ti(NMe2)4 with NH3 is ten million times too slow, for no known reason, and Fe(CO)4 with H2, which changes spin, 20,000 times too fast. Its 20 activation energies are off by 7 kJ/mol (42%), which missed. In that order CCSD(T), which lacks that Ti case, is off by 6%, 16%, elevenfold, eightfold and 21%. Four more cases have no calculated rate. Nearly all the rates are of silanes and germanes, and none is of Mo, W, Ru, Rh or Ir, nor of an exchange between centres, a silylation, an addition to an oxo or a transfer of O.", "In 47 random cases with a rate, most of them small, a separate search from other random starts gave one over ten times higher in 1 (2%), by 300,000 times, and over ten times lower in 2.", "DFT refines only the potential's lowest saddle for a stage, unless that fails. "], "molecules": {"TiCpCl3": {"spin": "singlet", "reacting_bonds": ["Ti–Cl 2.21 Å, order 1.14"], "dipole_D": 4.82, "symmetry_number": 1}, "SiH3": {"spin": "doublet", "dipole_D": 0.01, "symmetry_number": 3}, "TiCpCl2": {"spin": "doublet", "dipole_D": 3.92, "symmetry_number": 1}, "SiH3Cl": {"spin": "singlet", "reacting_bonds": ["Si–Cl 2.05 Å, order 1.13"], "charges_e": ["Si +0.34"], "dipole_D": 1.34, "symmetry_number": 3}}, "reaction_enthalpy_at_298_K_kJ_mol": {"ωB97M-V": -136.2, "PW6B95-D3(BJ)": -113.9, "PBE0-D3(BJ)": -105.2, "r²SCAN-D4": -71.7, "CCSD(T)": -99.2, "range": "64.5 kJ/mol, 61% of their mean size", "signs": "agree"}, "of_which_zero_point_kJ_mol": 7.0, "reaction_entropy_at_298_K_J_mol_K": 4.4, "ωB97M-V_reaction_free_energy_at_1_bar_kJ_mol": {"100 °C": -137.7, "200 °C": -137.7, "300 °C": -137.6, "400 °C": -137.4}, "paths": [{"whole_spin": "doublet", "tries": 336, "path": "The lowest found. A lower one may exist.", "stages": [{"saddle_between": "the reactants' complex and the products' complex, by descents in DFT", "imaginary_mode_cm-1": "303i", "enthalpy_over_the_free_reactants_at_298_K_kJ_mol": {"ωB97M-V": 2.0, "PW6B95-D3(BJ)": -9.7, "PBE0-D3(BJ)": -10.2, "r²SCAN-D4": -10.1, "range": "12.2 kJ/mol, of values near zero", "signs": "too near zero to tell"}, "of_which_zero_point_kJ_mol": 3.4, "entropy_at_298_K_J_mol_K": -156.6, "parting": ["Ti–Cl 2.22 Å, order 1.04"], "forming": ["Si–Cl 3.04 Å, order 0.12"], "other_bonds_between_the_two": ["Ti–Si 4.04 Å, order 0.13"], "charge_on_the_first_reactants_atoms_e": 0.03, "spin_on_them": 0.26, "structure_Å": "Ti 0.00 0.00 0.00; C -1.78 1.43 0.44; H -2.54 1.58 -0.33; C -0.57 2.17 0.55; H -0.24 2.97 -0.11; C 0.16 1.64 1.65; H 1.15 1.97 1.97; C -0.58 0.56 2.19; H -0.26 -0.09 3.00; C -1.78 0.44 1.44; H -2.54 -0.33 1.58; Cl -0.12 -2.14 0.52; Cl 2.15 0.39 -0.39; Cl -0.61 0.12 -2.13; Si 2.14 0.21 -3.42; H 2.19 -1.27 -3.29; H 1.46 0.60 -4.69; H 3.52 0.78 -3.40"}], "lowest_complexes_found": [{"what": "the products' complex", "enthalpy_over_the_free_reactants_at_298_K_kJ_mol": {"ωB97M-V": -164.6, "PW6B95-D3(BJ)": -141.7, "PBE0-D3(BJ)": -130.6, "r²SCAN-D4": -91.2, "range": "73.4 kJ/mol, 56% of their mean size", "signs": "agree"}, "entropy_at_298_K_J_mol_K": -150.4, "parting": ["Ti–Cl 2.57 Å, order 0.38"], "forming": ["Si–Cl 2.11 Å, order 0.90"], "charge_on_the_first_reactants_atoms_e": -0.18, "spin_on_them": 0.99}, {"what": "the reactants' complex", "enthalpy_over_the_free_reactants_at_298_K_kJ_mol": {"ωB97M-V": -5.7, "PW6B95-D3(BJ)": -9.5, "PBE0-D3(BJ)": -8.0, "r²SCAN-D4": -4.4, "range": "5.1 kJ/mol, of values near zero", "signs": "agree"}, "entropy_at_298_K_J_mol_K": -130.3, "parting": ["Ti–Cl 2.21 Å, order 1.09"], "forming": ["Si–Cl 3.42 Å, order 0.03"], "charge_on_the_first_reactants_atoms_e": 0.05, "spin_on_them": 0.06}]}], "rates": {"°C": [100, 200, 300, 400], "log10_rate_constant_cm3_per_molecule_and_s": {"ωB97M-V": [-14.9, -14.8, -14.6, -14.5], "PW6B95-D3(BJ)": [-13.3, -13.5, -13.6, -13.6], "PBE0-D3(BJ)": [-13.2, -13.4, -13.5, -13.6], "r²SCAN-D4": [-13.3, -13.4, -13.5, -13.6], "range": [1.7, 1.4, 1.1, 0.9]}, "ωB97M-V_log10_chance_per_collision": [-5.6, -5.5, -5.4, -5.3], "ωB97M-V_limited_at_300_°C_by": "a saddle", "ωB97M-V_tunnelling_factor_at_the_highest_saddle": [1.0, 1.0, 1.0, 1.0]}, "doubts": ["Some of these results are doubtful; see the notes after them."], "notes_on_the_results": {"doubts": ["Its highest saddle lies below the free reactants in electronic energy, where transition-state theory overstates the rate. No barrier was sought on the way into the complex before it."]}, "run_times": ["search over shapes, conformers and spins, with the learned potential OrbMol-v2, 4 runs (4 to 14 atoms): 12 to 53 s each on 4 vCPUs (AMD EPYC).", "ωB97X-D3(BJ) relaxations and vibrations, and single points in four functionals, in PySCF, 2 runs (13 to 14 atoms): 940 to 989 s each on 8 vCPUs (AMD EPYC).", "ωB97X-D3(BJ) relaxations and vibrations, and single points in four functionals, in PySCF, 2 runs (4 to 5 atoms): 22 to 37 s each on 4 vCPUs (AMD EPYC).", "search for a reaction's path, with the learned potential OrbMol-v2, 2 runs (18 atoms): 413 to 1,427 s each on 16 vCPUs (AMD EPYC, Intel Xeon).", "ωB97X-D3(BJ) saddle search and vibrations, and single points in four functionals, in PySCF (18 atoms): 10,455 s on 16 vCPUs (AMD EPYC).", "ωB97X-D3(BJ) relaxation of a complex, its vibrations, and single points in four functionals, in PySCF, 2 runs (18 atoms): 2,165 to 2,863 s each on 16 vCPUs (AMD EPYC, Intel Xeon).", "CCSD(T) in a triple-zeta basis, and MP2 in that and a quadruple-zeta one, in PySCF, 2 runs (13 to 14 atoms): 2,905 to 15,247 s each on 32 vCPUs (AMD EPYC).", "CCSD(T) in a triple-zeta basis, and MP2 in that and a quadruple-zeta one, in PySCF, 2 runs (4 to 5 atoms): 16 to 24 s each on 4 vCPUs (AMD EPYC)."]}